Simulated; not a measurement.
{"property": "local vibrational modes of a defect", "host": "zinc-blende GaAs", "formula": "GaAs", "defect": "N on a site of As paired with a vacancy of As", "symbol": "N_As–v_As", "charge": "-1", "space_group_of_the_host": "F-43m", "series": ["Local modes of N on a site of As paired with another defect, in zinc-blende GaAs", "Local modes of N_As–v_As in zinc-blende GaAs, by charge", "Local modes of N_As–v_As(-1) across hosts"], "method": "Every value is calculated by DFT, and not measured, in the plane-wave PAW program VASP 6.6.1, and is in the meta-GGA r²SCAN unless it's under another method's name. The cell has 64 sites, on the lattice of r²SCAN in our DFT code, with a shifted 2×2×2 k-mesh, a cutoff of 500 eV and the PAW files As_GW, Ga_d_GW and N_GW_new. Its charge has a uniform background, and its forces no correction for that. Each run began with a rough one in PBEsol, from neutral atoms, whose mismatch in charge can set off a BRMIX warning there. The form and spin that it starts from were the lowest at this charge in HSE06, in a search of many sites, shapes and spins in our DFT code, on an earlier build, in which this charge is stable for some Fermi levels. That leaves out states whose carrier spreads into the host's bands. Such a search misses a lower form in about 4% of cases. r²SCAN relaxed that start, and moved the light atom (N#1) by ±0.02 Å along three axes. The other force constants began as the perfect supercell's in r²SCAN, with guessed springs for new bonds. Those that a local mode needs were then calculated, by further moves along it, until at least 95% of it lay along calculated moves. That analysis is by our own code. To compare methods, r²SCAN, the screened hybrid HSE06 and the GGAs PBEsol and RPBE were each set to relax the defect in a cell of 64 sites with one k-point, and to move it there along the highest of those modes, up to three (only the highest of a degenerate set), allowing for a small change in their shape. All keep that one lattice. Each method's own would change its values. There is no dispersion term, spin–orbit coupling, temperature or zero-point expansion of the lattice.", "lab_check": "For modes of heavier atoms, r²SCAN passed a check against 45 measured lines in semiconductors, with none in an oxide. It found no mode for one. Its harmonic values of the rest were 2.0% off on average and 9% at worst, and its changes between defects in one host were 8% off, with the right sign in 269 of the 270 that were over 3%. HSE06 was about 2% off, and PBEsol and RPBE 3 to 4% too low. Over both H and heavier atoms, 45 isotope shifts were 4.6% off. Most of the measured lines were read in abstracts, reviews and tables, and no mode in a gap of the host's bands was among them.", "known_error": "No larger cell was tried in this host. In silicon, a cell of this size with this k-mesh mostly gave wavenumbers up to 3% lower than one of 216 sites, and another structure for H beside Pt or Ag. Harder PAW files at 950 eV changed 115 defects' modes by 0.5% on average and 7% at most. Moving every atom changed three defects' by at most 0.2%. A mode near a band's edge can count as local in one cell and not in another, and one can be missed if it's weakly localised, above all in a gap, or if it lies mostly on a displaced neighbour. Under 1,000 cm⁻¹ HSE06's values, which come from its forces, are now and then rough. ", "definitions": "A local mode here lies outside the perfect crystal's phonon bands (over 1% above their top, or in a gap and 2.5% clear of them), and has at least 30% of its kinetic energy on the light atoms and their neighbours. The defect's other atoms may have modes of their own, which are given apart, and only where they were calculated and lie over 2% above the bands. The point group is that of the atoms within about 3 Å of the defect, to 0.05 Å. Modes that it makes degenerate are given as one, at their mean, since the cell's shape and its k-points can split them, and can lower the point group too. Wavenumbers are harmonic unless they're called anharmonic, and are for each element's commonest isotope. Whether a mode shows in infrared absorption or Raman scattering isn't calculated. A light atom's force constants and own wavenumbers are with every other atom held, along its three principal axes, and aren't lines of a spectrum. Its quartiles are those of the wavenumbers among which its kinetic energy along that axis is shared once all atoms move. Inside the host's bands these are rough, since they rest mostly on the perfect crystal's force constants, and are no sharp lines. A small v is a vacancy.", "structure_in_r²SCAN": {"shape": "One N lies on a 4-fold site of As, with 4 Ga at 2.05 to 2.12 Å. A 4-fold site of As is empty, 4.08 Å from the N. Of the host's other atoms, these have drawn together: Ga–Ga from 4.01 to 2.92 Å.", "point_group": "C1", "atoms_Å": {"N#1": "0.000 0.000 0.000", "Ga#2": "-1.244 1.106 1.200", "Ga#3": "1.190 1.209 -1.173", "Ga#4": "1.139 -1.291 1.148", "Ga#5": "-0.934 -1.181 -1.492", "Ga#6": "0.966 -1.410 -3.783"}, "largest_force_left_eV/Å": 0.009}, "electrons_in_r²SCAN": {"net_spin_μB": 0, "least_gap_within_one_spin_at_the_k_point_eV": 0.77, "energies_of_other_net_spins_above_it_unrelaxed_with_64_sites_and_one_k_point_eV": {"2 μB": 0.83}}, "top_of_the_host's_phonon_bands_in_r²SCAN": "285 cm⁻¹, from the force constants of a perfect cell of 216 sites. Those lack the long-range field of the longest longitudinal optical waves, which may lie higher, or in a gap. Without that field a gap among the optical bands can also close, and a mode in it then isn't listed.", "local_modes": [{"r²SCAN_wavenumber_cm⁻¹": 471, "degeneracy": 1, "lies": "65% above the host's phonon bands", "shares_of_its_kinetic_energy": {"N#1": 0.94, "Ga#2": 0.02}, "moves_for_a_longest_of_1": {"N#1": "0.79 -0.22 -0.58", "Ga#2": "-0.05 0.03 0.04", "Ga#3": "-0.05 -0.02 0.04"}, "changes_of_bonds_with_those_moves": {"N#1–Ga#2": 1.0, "N#1–Ga#3": -0.71, "N#1–Ga#4": -0.27, "N#1–Ga#5": -0.2}, "direction_of_N#1's_move": "15° from a ⟨110⟩ direction", "isotopes_in_r²SCAN": [{"change": "¹⁵N in place of ¹⁴N at N#1", "wavenumber_cm⁻¹": 456, "shift_cm⁻¹": -15.0}], "by_method_with_64_sites_and_one_k_point_cm⁻¹": {"r²SCAN": 471, "HSE06": 478, "PBEsol": 453, "RPBE": 456}, "methods'_range_as_%_of_their_mean": 5.3}, {"r²SCAN_wavenumber_cm⁻¹": 458, "degeneracy": 1, "lies": "61% above the host's phonon bands", "shares_of_its_kinetic_energy": {"N#1": 0.94, "Ga#4": 0.02}, "moves_for_a_longest_of_1": {"N#1": "-0.20 0.80 -0.57", "Ga#3": "-0.01 -0.05 0.03", "Ga#4": "0.03 -0.05 0.04"}, "changes_of_bonds_with_those_moves": {"N#1–Ga#2": -0.24, "N#1–Ga#3": -0.73, "N#1–Ga#4": 0.99}, "direction_of_N#1's_move": "15° from a ⟨110⟩ direction", "isotopes_in_r²SCAN": [{"change": "¹⁵N in place of ¹⁴N at N#1", "wavenumber_cm⁻¹": 444, "shift_cm⁻¹": -14.6}], "by_method_with_64_sites_and_one_k_point_cm⁻¹": {"r²SCAN": 448, "HSE06": 457, "PBEsol": 434, "RPBE": 442}, "methods'_range_as_%_of_their_mean": 5.1}, {"r²SCAN_wavenumber_cm⁻¹": 407, "degeneracy": 1, "lies": "43% above the host's phonon bands", "shares_of_its_kinetic_energy": {"N#1": 0.93}, "moves_for_a_longest_of_1": {"N#1": "0.59 0.56 0.59", "Ga#3": "-0.03 -0.03 -0.02", "Ga#5": "-0.04 -0.02 -0.04"}, "changes_of_bonds_with_those_moves": {"N#1–Ga#2": -0.31, "N#1–Ga#3": -0.36, "N#1–Ga#4": -0.32, "N#1–Ga#5": 1.04}, "direction_of_N#1's_move": "1° from a ⟨111⟩ direction", "isotopes_in_r²SCAN": [{"change": "¹⁵N in place of ¹⁴N at N#1", "wavenumber_cm⁻¹": 395, "shift_cm⁻¹": -12.8}], "by_method_with_64_sites_and_one_k_point_cm⁻¹": {"r²SCAN": 418, "HSE06": 424, "PBEsol": 403, "RPBE": 404}, "methods'_range_as_%_of_their_mean": 5.1}], "light_atoms_in_r²SCAN": [{"atom": "N#1", "neighbours_Å": {"Ga#2": 2.052, "Ga#3": 2.063, "Ga#4": 2.069, "Ga#5": 2.119}, "principal_axes": [{"axis": "0.79 -0.21 -0.58", "force_constant_eV/Å²": 10.8, "own_wavenumber_cm⁻¹": 458, "quartiles_cm⁻¹": [470, 470, 470]}, {"axis": "0.20 -0.80 0.56", "force_constant_eV/Å²": 10.2, "own_wavenumber_cm⁻¹": 446, "quartiles_cm⁻¹": [460, 460, 460]}, {"axis": "0.58 0.56 0.59", "force_constant_eV/Å²": 8.08, "own_wavenumber_cm⁻¹": 396, "quartiles_cm⁻¹": [410, 410, 410]}]}], "bonds_by_method_with_64_sites_and_one_k_point_Å": {"mean from N#1 to Ga#2, Ga#3, Ga#4 and Ga#5": {"r²SCAN": 2.08, "HSE06": 2.073, "PBEsol": 2.072, "RPBE": 2.085}}, "host_crystal": {"primitive_cell_Å": ["2.8340 -2.8341 0.0000", "-2.8340 0.0000 -2.8340", "2.8340 2.8341 0.0000"], "supercell_matrices": {"64 sites": [[2, 4, 2], [2, 0, 2], [2, 0, -2]]}}, "run_times": ["r²SCAN relaxation, force constants and local modes, in VASP, in the small cell, on a 2×2×2 k-mesh (63 atoms): 3,497 s on 32 vCPUs (AMD EPYC).", "r²SCAN relaxation and displacements, in VASP, in the small cell (63 atoms): 1,323 s on 16 vCPUs (AMD EPYC).", "HSE06 relaxation and displacements, in VASP, in the small cell (63 atoms): 2,416 s on 32 vCPUs (AMD EPYC).", "PBEsol relaxation and displacements, in VASP, in the small cell (63 atoms): 516 s on 16 vCPUs (AMD EPYC).", "RPBE relaxation and displacements, in VASP, in the small cell (63 atoms): 683 s on 16 vCPUs (AMD EPYC).", "r²SCAN single point at another spin, in VASP, in the small cell (63 atoms): 119 s on 32 vCPUs (AMD EPYC)."]}